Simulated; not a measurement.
{"material": "I-4 Ni₃P(101) on P2₁2₁2₁ GeF₂(101)", "family": "metals on semiconductors and insulators", "design": {"substrate": "GeF2", "film": "Ni3P", "fit": 1}, "method": "One abrupt interface between two stoichiometric slabs in vacuum, at 0 K, with the film strained to the substrate. Indices are on the axes of each space group's standard setting. Each crystal was relaxed beforehand in r²SCAN+rVV10 in VASP. The learned potential PET-MAD ranked its faces and endings, and with D3 chose the arrangement, and but for magnetic metals and some other magnets set the film's thinning and inner displacements and each slab's far face, which DFT holds as they are. r²SCAN+rVV10 in our DFT code (PAW, 480 eV, dipole correction) relaxed up to 6 Å on each side of the interface, and the same atoms of each slab alone, for up to three pairs of endings. The values are those of the pair with the highest work of separation less the cost of its two cuts, which is the potential's less what the bare slabs gain in DFT. Band edges are those of the unstrained bulk crystals in HSE06, plus any spin–orbit shift from r²SCAN in VASP, lined up by the atoms' potentials in each slab's middle, and followed to the interface along any field there.", "check_against_measurements": {"summary": "The barriers were compared with published measurements on 249 pairs, whatever face was measured and with a pair's two barriers related by its measured gap, and were 0.45 eV off for electrons and 0.53 for holes (root mean square), with the largest misses on wide gaps. Their differences between two substrates under one metal beat predicting none, though for electrons only narrowly without the gaps of over 5 eV, but those between two metals on one substrate didn't: they were 0.44 eV off against 0.38, though 70% of those measured at 0.2 eV or more had the right sign. The works were compared with those of 62 pairs, mostly from liquid drops on ceramics or glass and then raised by 28% (the median by which the solid metals' calculated surface energies exceed their liquids' measured surface tensions), and were 0.76 J/m² too high on average, most of all on nitrides, SiC and diamond, and their differences were worse than predicting none (1.04 against 0.54 J/m²). The dipole is unchecked. Where two metals' barriers were calculated to differ by 0.65 eV or more, the measured difference was typically a third of that, so a ranking of metals is the calculation's, and may not hold in real contacts. The 25 electron barriers that were calculated at 0.6 eV or less, with 1.5 eV or more for holes, were 0.5 eV too low on average. About a fifth of the library was added after this comparison: most of its magnets, ordered alloys and semimetals, every crystal of over 24 atoms, and those with Pr, Nd or a noble gas. Eleven electron barriers with those metals, seven of them Cr's, were then 0.77 eV off, or 0.43 without Cr on BN, which was 2.2 eV too low. Three more were stopped unfinished.", "properties": {"electron barrier": {"bar": "missed, with an error in a change of substrate of 0.63 eV, against a bar of 0.40 and 1.31 for predicting no change", "least_change_taken_as_resolved": "0.65 eV"}, "hole barrier": {"bar": "missed, with an error in a change of substrate of 0.80 eV, against a bar of 0.40 and 1.71 for predicting no change", "least_change_taken_as_resolved": "0.8 eV"}}, "failed": {"a barrier's change between two metals on one substrate": "an error of 0.44 eV, against a bar of 0.40 and 0.38 for predicting no change", "work of separation": "an error in a change of 1.04 J/m², against a bar of 0.45 and 0.54 for predicting no change"}}, "known_limit": "Against measurements of liquid metals on crystals with a gap, this method's works of separation did worse than predicting no change. They are those of ideal, clean faces, and can be many times the measured ones, above all on diamond, SiC and nitrides.", "warnings": ["Nothing tests how far the two crystals would react in time, or whether this interface could be grown. Other faces, endings or oxygen contents can give very different values."], "caution": "Some of these results are doubtful; see the notes after them.", "substrate": {"formula": "GeF2", "space_group": "P2_12_12_1", "lattice_lengths_A": [4.41, 5.09, 7.952], "face": "(101)", "cells_in_the_ending": 1, "outer_planes_before_relaxing": "GeF, F at 0.5 Å, GeF at 1.0 Å, F₂ at 1.5 Å", "on_the_relaxed_bare_face": "each element's outermost atom lies at a depth of 0.0 Å for Ge and 0.3 Å for F", "hse06_gap_eV": 5.14, "r2scan_rvv10_gap_without_spin_orbit_coupling_eV": 4.42, "spin_orbit_coupling_included": true, "bare_ionisation_energy_eV": 7.23, "bare_electron_affinity_eV": 2.08}, "film": {"formula": "Ni3P", "space_group": "I-4", "lattice_lengths_A": [8.844, 8.844, 4.317], "face": "(101)", "cells_in_the_ending": 1, "outer_planes_before_relaxing": "Ni₂, P at 0.6 Å, Ni₃ at 1.2 Å, P at 1.4 Å (the cut goes through a plane of Ni₃, and leaves it partly filled, with Ni₂)", "on_the_relaxed_bare_face": "each element's outermost atom lies at a depth of 0.0 Å for Ni and 0.6 Å for P", "note": "The lattice lengths are the unstrained crystal's, and the bare levels the strained film's.", "bare_work_function_eV": 4.78}, "fit": "2 cells of Ni₃P(101) on 2 of GeF₂(101), with [010] along [10-1], in 92.6 Å² and 216 atoms; the film is strained by +3.4% and +2.8% in the plane and −3.2% along its normal", "values": {"electron_barrier_eV": 2.65, "hole_barrier_eV": 2.49, "work_of_separation_J_per_m2": 0.89, "shortest_distance_across_A": 1.97, "interface_dipole_eV": 0.05}, "standard_errors": {}, "definitions": {"electron_barrier_eV": "The substrate's conduction edge less the Fermi level.", "hole_barrier_eV": "The Fermi level less the substrate's valence edge.", "work_of_separation_J_per_m2": "The energy to part the interface into two relaxed slabs, with the film still strained.", "shortest_distance_across_A": "The shortest distance between an atom of the substrate and one of the film.", "interface_dipole_eV": "How far joining raises the film's levels against the substrate's, from where a common vacuum level puts them."}, "search": ["the learned potential PET-MAD, with D3's dispersion, relaxed 96 placings of 3 pairs of endings, and has a work of separation of 1.02 J/m² for this one", "GeF₂ ends, before relaxing and in one cell of its face, in GeF, F at 0.5 Å, GeF at 1.0 Å, F₂ at 1.5 Å", "Ni₃P ends, before relaxing and in one cell of its face, in Ni₂, P at 0.6 Å, Ni₃ at 1.2 Å, P at 1.4 Å (the cut goes through a plane of Ni₃, and leaves it partly filled, with Ni₂)"], "other_endings": ["in the same DFT with Ni₃P ending in Ni₃, P at 0.3 Å, NiP at 0.7 Å, Ni₂ at 1.2 Å, which ranks 0.14 J/m² behind: electron barrier 2.16 eV, hole barrier 2.98 eV, dipole +0.56 eV and work of separation 0.84 J/m², with a bare work function of 4.81 eV for Ni₃P and Ni–F nearest across (its joined cell's furthest atom, of F, moved 0.70 Å)"], "bonding": "shortest distance across 1.97 Å (Ni–F, the film's atom first); contacts within 1.17 times their covalent radii and 0.7 Å of both atoms' shortest: Ni–F 2.2 per nm² at 1.97–2.12 Å, Ni–Ge 8.6 per nm² at 2.20–2.81 Å", "structure": {"cell_A": [[0.0, 9.093, 0.0], [-10.181, 0.0, 0.0], [0.0, 0.0, 44.8]], "symbols": "Ge F F Ge F F F F Ge F F Ge Ge F F Ge F F F F Ge F F Ge Ge F F Ge F F F F Ge F F Ge Ge F F Ge F F F F Ge F F Ge Ge F F Ge F F F F Ge F F Ge Ge F F Ge F F F F Ge F F Ge Ge F F Ge F F F F Ge F F Ge Ge F F Ge F F F F Ge F F Ge Ge F F Ge F F F F Ge F F Ge Ge F F Ge F F F F Ge F F Ge Ni Ni Ni Ni P Ni Ni Ni P P Ni Ni Ni P Ni Ni Ni Ni Ni Ni P Ni Ni Ni P P Ni Ni Ni P Ni Ni Ni Ni Ni Ni P Ni Ni Ni P P Ni Ni Ni P Ni Ni Ni Ni Ni Ni P Ni Ni Ni P P Ni Ni Ni P Ni Ni Ni Ni Ni Ni P Ni Ni Ni P P Ni Ni Ni P Ni Ni Ni Ni Ni Ni P Ni Ni Ni P P Ni Ni Ni P Ni Ni", "substrate_atoms": 120, "positions_from_the_learned_potential_A": [[-5.08, 3.52, 7.03], [-0.47, 0.71, 7.29], [-4.61, 5.23, 7.44], [-2.47, 6.54, 7.91], [-3.71, 7.96, 7.93], [-3.68, 2.87, 8.13], [-1.14, 3.51, 8.62], [-1.15, 7.74, 8.84], [-10.1, 0.15, 8.88], [-2.14, 1.25, 9.58], [-2.96, 6.02, 9.59], [-2.52, 2.97, 9.91], [-5.09, 5.76, 11.02], [-0.47, 2.81, 11.25], [-4.66, 7.47, 11.49], [-2.56, 8.63, 11.97], [-3.72, 1.02, 12.05], [-3.9, 5.09, 12.33], [-1.35, 5.88, 12.61], [-1.2, 0.85, 12.88], [-0.04, 2.35, 12.98], [-2.07, 3.44, 13.4], [-3.02, 8.16, 13.72], [-2.51, 5.17, 13.94], [-5.05, 7.94, 14.86], [-0.47, 4.95, 15.09], [-4.62, 0.58, 15.4], [-2.58, 1.67, 15.82], [-3.74, 3.17, 15.92], [-3.9, 7.23, 16.19], [-1.35, 8.02, 16.47], [-1.2, 2.99, 16.74], [-0.04, 4.49, 16.84], [-2.07, 5.58, 17.26], [-3.02, 1.2, 17.57], [-2.51, 7.3, 17.79], [-5.05, 0.99, 18.72], [-0.47, 7.09, 18.94], [-4.62, 2.71, 19.26], [-2.58, 3.8, 19.68], [-3.74, 5.31, 19.78], [-3.9, 0.28, 20.05], [-1.34, 1.04, 20.42], [-1.19, 5.15, 20.58], [-0.01, 6.56, 20.68], [-2.11, 7.78, 21.28], [-2.97, 3.38, 21.41], [-2.61, 0.4, 21.66], [-5.32, 3.05, 22.79], [-0.56, 9.07, 24.48], [-5.51, 4.83, 23.08], [-2.92, 5.76, 24.0], [-3.78, 7.62, 23.86], [-4.47, 3.06, 24.58], [-1.71, 3.58, 24.88], [-1.43, 6.66, 25.02], [-0.15, 7.94, 25.76], [-3.1, 1.14, 25.39], [-3.8, 5.63, 25.53], [-3.96, 2.51, 26.37], [-10.17, 3.52, 7.03], [-5.56, 0.71, 7.29], [-9.71, 5.23, 7.44], [-7.56, 6.54, 7.91], [-8.8, 7.96, 7.93], [-8.77, 2.87, 8.13], [-6.23, 3.51, 8.62], [-6.24, 7.74, 8.84], [-5.01, 0.15, 8.88], [-7.23, 1.25, 9.58], [-8.05, 6.02, 9.59], [-7.61, 2.97, 9.91], [-10.18, 5.76, 11.02], [-5.56, 2.81, 11.25], [-9.75, 7.47, 11.49], [-7.65, 8.63, 11.97], [-8.81, 1.02, 12.05], [-8.99, 5.09, 12.33], [-6.44, 5.88, 12.61], [-6.29, 0.85, 12.88], [-5.13, 2.35, 12.98], [-7.16, 3.44, 13.4], [-8.11, 8.16, 13.72], [-7.6, 5.17, 13.94], [-10.14, 7.94, 14.86], [-5.56, 4.95, 15.09], [-9.71, 0.58, 15.4], [-7.68, 1.67, 15.82], [-8.83, 3.17, 15.92], [-8.99, 7.23, 16.19], [-6.44, 8.02, 16.47], [-6.29, 2.99, 16.74], [-5.13, 4.49, 16.84], [-7.16, 5.58, 17.26], [-8.11, 1.2, 17.57], [-7.6, 7.3, 17.79], [-10.14, 0.99, 18.72], [-5.56, 7.09, 18.94], [-9.71, 2.71, 19.26], [-7.68, 3.8, 19.68], [-8.83, 5.31, 19.78], [-8.99, 0.28, 20.05], [-6.43, 1.04, 20.44], [-6.27, 5.16, 20.53], [-5.09, 6.59, 20.67], [-7.22, 7.76, 21.18], [-8.0, 3.34, 21.38], [-7.72, 0.37, 21.63], [-0.6, 2.97, 23.58], [-5.42, 0.53, 23.66], [-10.11, 4.62, 23.37], [-7.8, 5.88, 23.58], [-9.05, 7.05, 24.75], [-9.34, 2.68, 25.09], [-7.1, 2.77, 23.79], [-6.46, 7.26, 23.92], [-5.2, 8.34, 24.92], [-7.98, 0.44, 24.85], [-7.33, 5.14, 25.22], [-7.64, 2.06, 25.42], [-5.87, 1.77, 37.7], [-8.83, 4.55, 37.77], [-6.34, 4.25, 37.49], [-4.8, 6.7, 37.16], [-7.81, 2.67, 37.33], [-6.01, 8.66, 36.7], [-4.07, 3.33, 36.44], [-7.31, 6.15, 36.23], [-4.51, 1.15, 36.18], [-5.31, 5.09, 35.84], [-8.12, 1.03, 35.84], [-6.26, 2.76, 35.53], [-8.64, 3.79, 35.47], [-2.29, 3.55, 35.14], [-5.44, 7.01, 34.7], [-5.88, 0.56, 34.44], [-3.72, 1.89, 34.22], [-6.75, 4.7, 34.12], [-4.23, 4.33, 33.99], [-7.98, 2.12, 33.58], [-5.83, 2.69, 33.42], [-9.21, 4.12, 33.02], [-2.01, 3.39, 32.88], [-5.36, 6.14, 32.46], [-7.72, 5.69, 32.42], [-3.4, 5.13, 32.08], [-6.27, 1.08, 32.01], [-4.22, 2.82, 31.91], [-6.72, 3.82, 31.79], [-5.45, 8.11, 31.38], [-8.6, 2.5, 30.95], [-3.99, 0.58, 30.7], [-6.91, 6.47, 30.53], [-4.83, 4.73, 30.4], [-2.36, 4.32, 30.27], [-6.14, 2.02, 29.82], [-3.99, 2.66, 29.74], [-7.07, 4.2, 29.44], [-0.2, 3.39, 29.11], [-8.65, 1.53, 28.65], [-5.79, 5.83, 28.62], [-6.71, 0.42, 28.3], [-4.5, 1.06, 28.18], [-2.44, 2.89, 28.14], [-4.84, 3.84, 28.08], [-8.51, 3.63, 28.02], [-6.68, 2.4, 27.35], [-7.12, 5.02, 27.16], [-0.78, 6.31, 37.7], [-3.74, 9.09, 37.77], [-1.25, 8.79, 37.49], [-9.89, 2.15, 37.16], [-2.72, 7.21, 37.33], [-0.92, 4.11, 36.7], [-9.16, 7.87, 36.44], [-2.22, 1.6, 36.23], [-9.6, 5.7, 36.18], [-0.22, 0.55, 35.84], [-3.03, 5.58, 35.84], [-1.17, 7.3, 35.53], [-3.54, 8.34, 35.47], [-7.38, 8.1, 35.14], [-0.35, 2.46, 34.7], [-0.79, 5.1, 34.44], [-8.81, 6.43, 34.22], [-1.66, 0.15, 34.12], [-9.32, 8.88, 33.99], [-2.89, 6.66, 33.58], [-0.74, 7.24, 33.42], [-4.12, 8.67, 33.02], [-7.1, 7.94, 32.88], [-0.27, 1.59, 32.46], [-2.62, 1.14, 32.43], [-8.52, 0.58, 32.07], [-1.17, 5.62, 32.01], [-9.3, 7.36, 31.86], [-1.63, 8.37, 31.78], [-0.36, 3.57, 31.36], [-3.5, 7.05, 30.95], [-9.06, 5.11, 30.67], [-1.83, 1.93, 30.51], [-9.95, 0.15, 30.33], [-7.47, 8.85, 30.3], [-1.02, 6.6, 29.82], [-9.08, 7.2, 29.63], [-2.07, 8.75, 29.41], [-5.27, 7.95, 29.14], [-3.57, 6.07, 28.65], [-0.72, 1.27, 28.59], [-1.59, 5.02, 28.28], [-9.58, 5.61, 28.14], [-7.49, 7.4, 28.17], [-9.96, 8.41, 27.96], [-3.47, 8.14, 27.91], [-1.67, 7.01, 27.42], [-2.12, 0.55, 27.11]], "relaxed_positions_A": [[-5.08, 3.52, 7.03], [-0.47, 0.71, 7.29], [-4.61, 5.23, 7.44], [-2.47, 6.54, 7.91], [-3.71, 7.96, 7.93], [-3.68, 2.87, 8.13], [-1.14, 3.51, 8.62], [-1.15, 7.74, 8.84], [-10.1, 0.15, 8.88], [-2.14, 1.25, 9.58], [-2.96, 6.02, 9.59], [-2.52, 2.97, 9.91], [-5.09, 5.76, 11.02], [-0.47, 2.81, 11.25], [-4.66, 7.47, 11.49], [-2.56, 8.63, 11.97], [-3.72, 1.02, 12.05], [-3.9, 5.09, 12.33], [-1.35, 5.88, 12.61], [-1.2, 0.85, 12.88], [-0.04, 2.35, 12.98], [-2.07, 3.44, 13.4], [-3.02, 8.16, 13.72], [-2.51, 5.17, 13.94], [-5.05, 7.94, 14.86], [-0.47, 4.95, 15.09], [-4.62, 0.58, 15.4], [-2.58, 1.67, 15.82], [-3.74, 3.17, 15.92], [-3.9, 7.23, 16.19], [-1.35, 8.02, 16.47], [-1.2, 2.99, 16.74], [-0.04, 4.49, 16.84], [-2.07, 5.58, 17.26], [-3.02, 1.2, 17.57], [-2.51, 7.3, 17.79], [-5.05, 0.99, 18.72], [-0.47, 7.09, 18.94], [-4.62, 2.71, 19.26], [-2.58, 3.8, 19.68], [-3.74, 5.31, 19.78], [-3.9, 0.28, 20.05], [-1.33, 1.07, 20.36], [-1.2, 5.15, 20.58], [-0.01, 6.56, 20.68], [-2.08, 7.8, 21.21], [-2.94, 3.35, 21.4], [-2.58, 0.41, 21.63], [-5.31, 3.09, 22.75], [-0.52, 9.11, 24.54], [-5.6, 4.88, 23.03], [-2.89, 5.74, 23.87], [-3.76, 7.63, 23.72], [-4.52, 3.13, 24.52], [-1.66, 3.62, 24.72], [-1.33, 6.68, 24.56], [-0.24, 7.83, 25.71], [-3.22, 1.19, 25.34], [-3.65, 5.69, 25.46], [-4.11, 2.51, 26.38], [-10.17, 3.52, 7.03], [-5.56, 0.71, 7.29], [-9.71, 5.23, 7.44], [-7.56, 6.54, 7.91], [-8.8, 7.96, 7.93], [-8.77, 2.87, 8.13], [-6.23, 3.51, 8.62], [-6.24, 7.74, 8.84], [-5.01, 0.15, 8.88], [-7.23, 1.25, 9.58], [-8.05, 6.02, 9.59], [-7.61, 2.97, 9.91], [-10.18, 5.76, 11.02], [-5.56, 2.81, 11.25], [-9.75, 7.47, 11.49], [-7.65, 8.63, 11.97], [-8.81, 1.02, 12.05], [-8.99, 5.09, 12.33], [-6.44, 5.88, 12.61], [-6.29, 0.85, 12.88], [-5.13, 2.35, 12.98], [-7.16, 3.44, 13.4], [-8.11, 8.16, 13.72], [-7.6, 5.17, 13.94], [-10.14, 7.94, 14.86], [-5.56, 4.95, 15.09], [-9.71, 0.58, 15.4], [-7.68, 1.67, 15.82], [-8.83, 3.17, 15.92], [-8.99, 7.23, 16.19], [-6.44, 8.02, 16.47], [-6.29, 2.99, 16.74], [-5.13, 4.49, 16.84], [-7.16, 5.58, 17.26], [-8.11, 1.2, 17.57], [-7.6, 7.3, 17.79], [-10.14, 0.99, 18.72], [-5.56, 7.09, 18.94], [-9.71, 2.71, 19.26], [-7.68, 3.8, 19.68], [-8.83, 5.31, 19.78], [-8.99, 0.28, 20.05], [-6.42, 1.07, 20.38], [-6.29, 5.16, 20.51], [-5.11, 6.59, 20.67], [-7.19, 7.77, 21.1], [-8.0, 3.33, 21.37], [-7.68, 0.38, 21.6], [-0.51, 2.92, 23.5], [-5.4, 0.49, 23.44], [-9.97, 4.55, 23.23], [-7.77, 5.89, 23.55], [-9.01, 7.08, 24.8], [-9.29, 2.64, 25.06], [-7.08, 2.76, 23.73], [-6.44, 7.28, 23.83], [-5.15, 8.38, 24.79], [-7.91, 0.42, 24.69], [-7.29, 5.14, 25.16], [-7.58, 2.01, 25.34], [-5.89, 1.76, 37.69], [-8.84, 4.54, 37.76], [-6.35, 4.24, 37.48], [-4.82, 6.69, 37.15], [-7.82, 2.66, 37.32], [-6.03, 8.65, 36.69], [-4.09, 3.32, 36.43], [-7.33, 6.14, 36.22], [-4.53, 1.14, 36.17], [-5.33, 5.08, 35.83], [-8.14, 1.02, 35.83], [-6.28, 2.75, 35.52], [-8.65, 3.78, 35.46], [-2.31, 3.54, 35.13], [-5.46, 7.0, 34.69], [-5.9, 0.55, 34.44], [-3.74, 1.88, 34.21], [-6.77, 4.69, 34.11], [-4.25, 4.32, 33.98], [-8.0, 2.11, 33.57], [-5.85, 2.68, 33.41], [-9.23, 4.11, 33.01], [-2.03, 3.38, 32.87], [-5.38, 6.13, 32.45], [-7.73, 5.68, 32.41], [-3.42, 5.11, 32.07], [-6.29, 1.07, 31.99], [-4.23, 2.8, 31.89], [-6.73, 3.81, 31.77], [-5.47, 8.1, 31.36], [-8.6, 2.48, 30.93], [-3.99, 0.56, 30.71], [-6.93, 6.48, 30.53], [-4.86, 4.74, 30.39], [-2.38, 4.31, 30.24], [-6.15, 2.04, 29.78], [-3.99, 2.65, 29.73], [-7.11, 4.22, 29.41], [-0.22, 3.4, 29.07], [-8.65, 1.54, 28.65], [-5.81, 5.84, 28.58], [-6.71, 0.41, 28.27], [-4.49, 1.03, 28.22], [-2.47, 2.88, 28.11], [-4.87, 3.86, 28.11], [-8.51, 3.62, 27.96], [-6.6, 2.36, 27.28], [-7.14, 5.03, 27.12], [-0.8, 6.3, 37.69], [-3.75, 9.08, 37.76], [-1.26, 8.78, 37.48], [-9.91, 2.15, 37.15], [-2.73, 7.2, 37.32], [-0.94, 4.11, 36.69], [-9.18, 7.86, 36.43], [-2.24, 1.59, 36.22], [-9.62, 5.69, 36.17], [-0.24, 0.54, 35.83], [-3.05, 5.57, 35.83], [-1.19, 7.3, 35.52], [-3.56, 8.33, 35.46], [-7.4, 8.09, 35.13], [-0.37, 2.45, 34.69], [-0.81, 5.09, 34.44], [-8.83, 6.42, 34.21], [-1.68, 0.14, 34.11], [-9.34, 8.87, 33.98], [-2.91, 6.66, 33.57], [-0.76, 7.23, 33.41], [-4.14, 8.66, 33.01], [-7.12, 7.93, 32.87], [-0.29, 1.58, 32.45], [-2.62, 1.14, 32.42], [-8.54, 0.56, 32.06], [-1.19, 5.6, 32.0], [-9.33, 7.35, 31.84], [-1.64, 8.36, 31.76], [-0.37, 3.55, 31.33], [-3.51, 7.04, 30.95], [-9.07, 5.09, 30.66], [-1.84, 1.93, 30.5], [-9.99, 0.15, 30.3], [-7.49, 8.86, 30.26], [-1.04, 6.61, 29.82], [-9.1, 7.2, 29.63], [-2.11, 8.77, 29.36], [-5.29, 7.94, 29.13], [-3.56, 6.07, 28.66], [-0.73, 1.27, 28.52], [-1.6, 5.02, 28.24], [-9.58, 5.61, 28.14], [-7.51, 7.38, 28.17], [-9.96, 8.4, 27.94], [-3.48, 8.12, 27.84], [-1.63, 7.04, 27.43], [-2.18, 0.58, 27.08]], "largest_force_eV_per_A": 0.179}, "notes_on_the_results": {"warnings": ["The joined cell has rearranged, moving an atom of Ge in GeF₂ by 1.8 Å, and another search could end elsewhere."]}, "run_times": ["structure search with the learned potential PET-MAD and D3 (216 atoms): 1,172 s on 16 vCPUs (AMD EPYC).", "r²SCAN+rVV10 potentials and edges of a bulk crystal in our DFT code (12 atoms): 6 s on 16 vCPUs (AMD EPYC).", "HSE06 band edges of a bulk crystal in our DFT code (12 atoms): 11 s on 16 vCPUs (AMD EPYC).", "r²SCAN+rVV10 relaxation of a slab in our DFT code, 5 runs (96 to 216 atoms): 70 to 2,032 s each on 16 vCPUs (AMD EPYC).", "r²SCAN+rVV10 single point of a slab in our DFT code, 2 runs (216 atoms): 317 to 368 s each on 60 vCPUs (AMD EPYC, Intel Xeon).", "r²SCAN+rVV10 single point of a slab in our DFT code, 3 runs (96 to 120 atoms): 194 to 206 s each on 16 vCPUs (AMD EPYC)."]}